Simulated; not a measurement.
{"film": "amorphous In–Zn oxide (In:Zn = 1:2)", "defect": "an added H₂ molecule", "series": "H₂ molecules in amorphous In–Zn oxide (In:Zn = 1:2), from site to site", "method": "Plane-wave PAW DFT in our DFT code, at the one k-point (¼, ¼, ¼) and at the film's own fixed lattice. r²SCAN found the structures, with the middle of a smooth cutoff at 330 eV in the searches and then at 540 eV. HSE06, DD-PBE0 and HISS are single points at those structures, at 510 eV. DD-PBE0 has 1/ε∞ = 0.249 of exact exchange, by the film's calculated ε∞, and HISS is a double range-separated hybrid. An even number of electrons was relaxed without spin, and then tested for a lower magnetic state in r²SCAN, but in the hybrids only at saddles with a narrow gap. \"HSE06, relaxed\" is no single point, but has each structure converged again in HSE06. At each charge DFT relaxed starting structures about the site, and for a full shell that stayed there a learned potential proposed more. The lowest form at the site was taken, which needn't be the lowest in the cell. Where hops were searched, it then settled, step by step, into any lower minimum that it reaches with its electrons kept, either over less than 0.2 eV or, if that minimum is no hop away, by a way no higher than its lowest hop. Values are for the settled form unless they say otherwise. Only intact H₂ was searched, and a split pair may lie lower. Its turning is treated as a harmonic vibration, which is crude in a wide void. A hop moves an O or H by over 1.5 Å to another site, or changes what an H is bonded to. It keeps any trapped electrons at every minimum and saddle on its way, and in r²SCAN has a barrier back of at least 0.15 eV. Its barrier is r²SCAN's highest saddle over the start, with no zero-point energy or correction for images. Where it has several, those within 0.1 eV of that one were tested too, and some lower ones, as where its prefactor is large. Its rate adds the waiting time over any of them that lengthens the wait by a quarter or more in some method. An untested one may still be the slowest. A rate is along that one way, and counts no time in any minimum but the start. A hop's end may fall further. A single hop may be undone, so these aren't the activation energies of diffusion. Climbing-image nudged elastic bands (NEBs) ran towards the likeliest neighbouring minima. A saddle was sought at each hump, and any that converged was relaxed down both sides, until saddles, or NEBs with no hump, joined the two ends, or a few rounds had run. The lowest hops found are given, with each sort of end in turn. Rates are from harmonic transition-state theory with quantum modes and no thermal expansion, times Skodje and Truhlar's tunnelling factor for a parabolic barrier. A prefactor is one saddle's rate divided by exp(−barrier/kT), so it includes the zero-point energy, which the barrier leaves out. Every method's rate has r²SCAN's prefactor, in which any other mode within 15 cm⁻¹ of zero counts as 15. The modes are the whole cell's, at the lower cutoff. Structures and charges are r²SCAN's. In, Ga and Zn count as bonded to O within 2.65, 2.35 and 2.5 Å, and to H within 2.45, 2.2 and 2.25. A bond to O is broken or made if it passes that by 0.15 Å on both sides. Coordinates are in Å from the O, the vacant site, the H or the middle of two H.", "film's_making": "The film is modelled by 7 cubic, periodic and stoichiometric cells of 156 atoms, with no surface and no hydrogen of their own. A learned potential cooled each from a melt, at 10 K/ps from 1,900 to 700 K, at no pressure. 1 more of this film's cells was dropped for beginning to crystallise. r²SCAN relaxed the cells to zero pressure, though a cube keeps a shear stress of about 1 GPa, and aged them: it put a vacancy (neutral, and +2) or a proton at each O, or a hydride beside each metal atom, relaxed, undid that and relaxed again, and kept any form that was over 0.04 eV lower with no O–O or metal–metal bond. A wider search can still find lower ones. A sputtered or ALD film isn't made so, and its structure may differ.", "known_errors": "At 34 sites r²SCAN's search was repeated with twice the effort and another seed. Of their 50 lowest barriers, 37 stayed within 0.05 eV. The rest moved by a median of 24%, and three several-fold, mostly as the defect began in another form. At the full cutoff and with opposite finite differences, 12 hops' r²SCAN prefactors moved by 0.08 of a decade (root mean square; 20%), but the harmonic approximation itself wasn't tested. Converged again in cells eight times as large, in r²SCAN at the lower cutoff, 61 barriers moved by 0.10 eV (root mean square; 12% of their mean), and most where the defect rearranges the film widely. Nine more had saddles whose filled level lay over r²SCAN's conduction edge or within 0.3 eV of it, and at least four of those ionised. Even with their electrons kept at the defect, the nine fell by 25% on average (17% in HSE06 at those structures), and two by over 75%. At the same structures, 31 r²SCAN barriers differed in VASP by 0.05 eV (root mean square; 6%). Against the RPA at the same structures, 36 barriers of defects with H were on average 12% lower in r²SCAN, and 7 to 8% in HSE06 and DD-PBE0, while HISS's scattered by 12%. For 24 of bare vacancies, the root mean square difference was 5% in HSE06 and DD-PBE0, 10% in r²SCAN and 14% in HISS.", "lab_check": "We found no measured barrier or rate that is known to be this defect's, so these values are unchecked. Models of films' anneals and transistors' drift that were built on like calculations have missed their tests against measurements.", "cell": {"atoms": "In24 Zn48 O84", "side_Å": 12.53, "film's_density_g/cm³": 6.17}, "site": "cell 2, site 121, an O that was chosen beside its cell's widest void", "charges": [{"charge": "0", "start": {"hydrogen_is": "H₂", "hydrogen": [{"nearest_O_Å": 2.05, "other_H_Å": 0.751, "Bader_charge_e": 0.08}, {"nearest_O_Å": 2.381, "other_H_Å": 0.751, "Bader_charge_e": -0.1}]}, "search": "33 relaxations at neighbouring places, 37 NEBs and 39 saddles", "hops": [{"hop": "from H₂ to one H on metal and a hydroxyl", "saddles_on_the_way": 2, "at_the_highest": "a rearrangement on the way", "H_moves_Å": [0.79, 1.34], "film's_change": {"furthest_move": "O by 0.98 Å", "move_over_0.5_Å": "6 O, 2 In and 2 Zn", "bonds_broken": "1 In–O and 3 Zn–O", "bonds_made": "1 In–O and 2 Zn–O"}, "saddle": {"its_unstable_mode_moves_most": "In", "hydrogen": [{"nearest_O_Å": 2.375, "its_metals": "Zn at 2.24 Å (4 O)", "other_H_Å": 0.756, "Bader_charge_e": -0.12}, {"nearest_O_Å": 1.93, "other_H_Å": 0.756, "Bader_charge_e": 0.08}], "moving_O's_metals": "Zn at 1.90 Å (4 O), Zn at 1.96 Å (4 O), Zn at 1.97 Å (4 O)", "atoms_within_3.5_Å_of_the_moving_O_xyz": "O 0.00 0.00 0.00; Zn -0.03 -0.12 -1.90; H 1.93 0.06 -0.04; Zn -0.70 1.80 0.32; Zn 0.57 -1.41 1.24; H 2.67 0.04 0.11; O -1.24 -2.21 1.21; In -2.63 -1.30 0.00; O -1.83 1.92 -1.26; O -1.99 -0.82 -2.05; O 1.79 1.02 -2.50; O -1.32 2.03 2.20; O 1.16 -0.72 2.98; O 0.83 3.18 0.05; Zn 1.42 -2.63 -1.50; O 1.10 -3.15 0.33; O 0.54 -1.69 -2.98", "imaginary_wavenumber_cm⁻¹": 62}, "end": {"hydrogen_is": "one H on metal and a hydroxyl", "hydrogen": [{"nearest_O_Å": 2.459, "its_metals": "Zn at 1.63 Å (3 O), In at 2.22 Å (4 O)", "other_H_Å": 1.827, "Bader_charge_e": -0.44}, {"nearest_O_Å": 0.972, "next_O_Å": 2.46, "between_those_O_Å": 3.02, "nearest_O's_metals": "Zn at 2.01 Å (4 O), Zn at 2.04 Å (4 O), Zn at 2.24 Å (5 O)", "other_H_Å": 1.827, "Bader_charge_e": 0.58}]}, "end_over_the_start_eV": {"r²SCAN": -0.36, "HSE06": -0.52, "DD-PBE0": -0.52, "HISS": -0.62, "HSE06, relaxed": -0.51}, "barrier_eV": {"r²SCAN": 0.33, "HSE06": 0.38, "DD-PBE0": 0.38, "HISS": 0.43, "HSE06, relaxed": 0.37}, "barrier's_range_across_methods": {"eV": 0.1, "percent_of_their_mean": 27}, "zero-point_change_eV": -0.02, "other_saddles_that_slow_it": [{"over_r²SCAN's_highest_eV": {"r²SCAN": 0.0, "HSE06": -0.08, "DD-PBE0": -0.07, "HISS": -0.07}, "imaginary_wavenumber_cm⁻¹": 315, "zero-point_change_eV": -0.03, "prefactor_THz": {"100 °C": 19.0, "250 °C": 12.0, "400 °C": 9.0}}], "rates": {"100 °C": {"prefactor_THz": 6.0, "log10_of_the_rate_per_second": {"r²SCAN": 8.3, "HSE06": 7.7, "DD-PBE0": 7.6, "HISS": 7.0, "HSE06, relaxed": 7.8}, "range_in_decades": 1.3, "H's_rate_over_D's": 1.2}, "250 °C": {"prefactor_THz": 5.6, "log10_of_the_rate_per_second": {"r²SCAN": 9.5, "HSE06": 9.1, "DD-PBE0": 9.1, "HISS": 8.6, "HSE06, relaxed": 9.2}, "range_in_decades": 0.9, "H's_rate_over_D's": 1.2}, "400 °C": {"prefactor_THz": 5.3, "log10_of_the_rate_per_second": {"r²SCAN": 10.1, "HSE06": 9.8, "DD-PBE0": 9.8, "HISS": 9.4, "HSE06, relaxed": 9.9}, "range_in_decades": 0.7, "H's_rate_over_D's": 1.2}}, "notes": ["Its rates, and H's over D's (in r²SCAN), count the other saddle given too, while the barrier and the prefactor beside them are those of r²SCAN's highest alone. A height over it is from single points at both saddles, as the search left them, with spin tested only at a narrow gap. Relaxed HSE06 takes HSE06's."]}, {"hop": "from H₂ to one H on metal and a hydroxyl", "saddles_on_the_way": 1, "H_moves_Å": [1.31, 1.27], "film's_change": {"furthest_move": "O by 0.87 Å", "move_over_0.5_Å": "1 O and 1 Zn", "bonds_broken": "2 Zn–O", "bonds_made": "1 Zn–O"}, "saddle": {"its_unstable_mode_moves_most": "H", "hydrogen": [{"nearest_O_Å": 1.265, "next_O_Å": 2.71, "between_those_O_Å": 3.18, "nearest_O's_metals": "Zn at 1.98 Å (4 O), In at 2.07 Å (5 O), In at 2.26 Å (5 O)", "other_H_Å": 0.971, "Bader_charge_e": 0.39}, {"nearest_O_Å": 2.221, "its_metals": "Zn at 1.86 Å (4 O)", "other_H_Å": 0.971, "Bader_charge_e": -0.41}], "atoms_within_3.5_Å_of_the_moving_H_xyz": "H 0.00 0.00 0.00; H -0.05 -0.93 -0.26; O 0.19 1.10 0.59; Zn -0.03 0.01 2.23; Zn 1.58 -1.80 -0.47; In 2.02 1.64 -0.21; O 2.18 -0.06 -1.60; Zn -2.20 -1.91 0.50; O -1.51 -1.27 2.22; O -2.89 -0.58 -0.82; In -1.22 2.74 1.25; O -1.90 2.63 -0.71; In 0.82 -0.68 -3.18; O -0.90 0.48 -3.21; O 0.68 -2.49 -2.20; O 1.69 -0.37 2.99; O -1.20 1.47 2.90", "imaginary_wavenumber_cm⁻¹": 816}, "end": {"hydrogen_is": "one H on metal and a hydroxyl", "hydrogen": [{"nearest_O_Å": 0.969, "next_O_Å": 2.43, "between_those_O_Å": 2.76, "nearest_O's_metals": "Zn at 2.08 Å (4 O), In at 2.13 Å (5 O), In at 2.25 Å (5 O)", "other_H_Å": 2.113, "Bader_charge_e": 0.57}, {"nearest_O_Å": 2.433, "its_metals": "Zn at 1.69 Å (4 O), Zn at 1.79 Å (4 O)", "other_H_Å": 2.113, "Bader_charge_e": -0.47}]}, "end_over_the_start_eV": {"r²SCAN": 0.18, "HSE06": 0.14, "DD-PBE0": 0.14, "HISS": 0.16, "HSE06, relaxed": 0.13}, "barrier_eV": {"r²SCAN": 0.53, "HSE06": 0.56, "DD-PBE0": 0.57, "HISS": 0.64, "HSE06, relaxed": 0.55}, "barrier's_range_across_methods": {"eV": 0.11, "percent_of_their_mean": 20}, "zero-point_change_eV": -0.06, "rates": {"100 °C": {"prefactor_THz": 110.0, "log10_of_the_rate_per_second": {"r²SCAN": 6.9, "HSE06": 6.4, "DD-PBE0": 6.4, "HISS": 5.3, "HSE06, relaxed": 6.6}, "range_in_decades": 1.5, "H's_rate_over_D's": 3.2}, "250 °C": {"prefactor_THz": 47.0, "log10_of_the_rate_per_second": {"r²SCAN": 8.5, "HSE06": 8.2, "DD-PBE0": 8.2, "HISS": 7.5, "HSE06, relaxed": 8.4}, "range_in_decades": 1.1, "H's_rate_over_D's": 2.5}, "400 °C": {"prefactor_THz": 29.0, "log10_of_the_rate_per_second": {"r²SCAN": 9.5, "HSE06": 9.2, "DD-PBE0": 9.2, "HISS": 8.6, "HSE06, relaxed": 9.3}, "range_in_decades": 0.8, "H's_rate_over_D's": 2.2}}}, {"hop": "H₂ moves to another place", "saddles_on_the_way": 1, "H_moves_Å": [3.46, 4.0], "film's_change": {"furthest_move": "O by 0.20 Å"}, "saddle": {"its_unstable_mode_moves_most": "H", "hydrogen": [{"nearest_O_Å": 2.145, "its_metals": "Zn at 2.03 Å (4 O), In at 2.23 Å (5 O)", "other_H_Å": 0.75, "Bader_charge_e": -0.04}, {"nearest_O_Å": 2.175, "its_metals": "Zn at 2.14 Å (4 O), In at 2.16 Å (5 O)", "other_H_Å": 0.75, "Bader_charge_e": 0.02}], "atoms_within_3.5_Å_of_the_moving_H_xyz": "H 0.00 0.00 0.00; H 0.73 0.18 -0.02; Zn 1.07 -1.64 -0.86; In -0.04 1.08 1.87; O -1.53 -0.35 1.51; O -0.89 2.08 0.15; O 0.39 -0.20 -2.24; Zn -0.22 1.75 -1.76; O 2.08 -1.26 0.79; O -0.85 -2.31 -0.89; Zn -1.69 -2.17 0.92; O 1.89 1.80 1.55; In -1.69 -1.03 -2.32; In -2.88 0.85 0.56; Zn 3.09 0.36 0.73; O -2.92 0.49 -1.44; O 0.61 -0.40 3.36", "imaginary_wavenumber_cm⁻¹": 261}, "end": {"hydrogen_is": "H₂", "hydrogen": [{"nearest_O_Å": 1.937, "its_metals": "Zn at 2.16 Å (4 O), Zn at 2.18 Å (4 O), In at 2.44 Å (6 O)", "other_H_Å": 0.743, "Bader_charge_e": -0.03}, {"nearest_O_Å": 1.975, "its_metals": "Zn at 2.24 Å (4 O), In at 2.32 Å (6 O)", "other_H_Å": 0.743, "Bader_charge_e": -0.03}]}, "end_over_the_start_eV": {"r²SCAN": 1.24, "HSE06": 1.25, "DD-PBE0": 1.25, "HISS": 1.38}, "barrier_eV": {"r²SCAN": 1.41, "HSE06": 1.41, "DD-PBE0": 1.41, "HISS": 1.45, "HSE06, relaxed": 1.4}, "barrier's_range_across_methods": {"eV": 0.05, "percent_of_their_mean": 3}, "zero-point_change_eV": 0.02, "rates": {"100 °C": {"prefactor_THz": 12.0, "log10_of_the_rate_per_second": {"r²SCAN": -6.0, "HSE06": -5.9, "DD-PBE0": -5.9, "HISS": -6.5, "HSE06, relaxed": -5.9}, "range_in_decades": 0.7, "H's_rate_over_D's": 1.1}, "250 °C": {"prefactor_THz": 16.0, "log10_of_the_rate_per_second": {"r²SCAN": -0.4, "HSE06": -0.4, "DD-PBE0": -0.4, "HISS": -0.8, "HSE06, relaxed": -0.3}, "range_in_decades": 0.5, "H's_rate_over_D's": 1.2}, "400 °C": {"prefactor_THz": 18.0, "log10_of_the_rate_per_second": {"r²SCAN": 2.7, "HSE06": 2.7, "DD-PBE0": 2.7, "HISS": 2.4, "HSE06, relaxed": 2.7}, "range_in_decades": 0.4, "H's_rate_over_D's": 1.3}}, "notes": ["At the end, relaxing in HSE06 led to another structure, with a move of 0.6 Å, so that has no value."]}], "notes": ["The search also has a saddle that r²SCAN converged from a structure to which HSE06 had carried a higher one."]}], "note_on_the_runs": "A run of rough relaxations has up to four, with the time of all and the steps of the longest.", "run_times": ["rough r²SCAN relaxations of a search, in our DFT code, 9 runs (158 atoms): 138 to 850 s each on 4 vCPUs (AMD EPYC, Intel Xeon).", "rough r²SCAN bands, with their saddles and descents, in our DFT code, 34 runs (158 atoms): 82 to 3,355 s each on 8 vCPUs (AMD EPYC, Intel Xeon).", "rough r²SCAN bands, with their saddles and descents, in our DFT code, 3 runs (158 atoms): 823 to 2,482 s each on 4 vCPUs (AMD EPYC, Intel Xeon).", "r²SCAN saddle search and single point, in our DFT code, 4 runs (158 atoms): 206 to 756 s each on 8 vCPUs (AMD EPYC, Intel Xeon).", "HSE06 saddle search and single point, in our DFT code, 4 runs (158 atoms): 27 to 53 s each on one H100.", "a rough r²SCAN saddle and its descents, in our DFT code (158 atoms): 284 s on 4 vCPUs (AMD EPYC).", "single points in HSE06, DD-PBE0, HISS, with the search for lower states, in our DFT code, 6 runs (158 atoms): 36 to 65 s each on one H100.", "r²SCAN relaxation and single point, in our DFT code, 3 runs (158 atoms): 219 to 430 s each on 8 vCPUs (Intel Xeon).", "HSE06 relaxation and single point, in our DFT code, 3 runs (158 atoms): 21 to 30 s each on one H100.", "the whole cell's rough r²SCAN force constants, by finite differences, in our DFT code, 5 runs (158 atoms): 156 to 185 s each on one H100.", "single points in r²SCAN, HSE06, DD-PBE0, HISS, with the search for lower states, in our DFT code, 2 runs (158 atoms): 44 to 58 s each on one H100."]}